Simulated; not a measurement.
{"series": "Diffusion of the Sc vacancy along interfaces of Al3Sc (L12)", "what_changes": "the liner or cap", "about": "These values are gathered from the members' own records, and the series may have further members that aren't given here. A pair of members is compared in the methods that have both. The methods disagree on it if two put it in opposite orders, each by more than any stated margin, and it's otherwise too close to tell if one is within that margin. Signs are counted likewise. A percentage is null where the mean size is within the margin. Agreement between methods doesn't show that they're right.", "quantities": [{"quantity": "migration barrier in the easiest direction, in eV", "methods_and_checks": [{"for": ["coincidence interface of Al3Sc(111) with N-terminated TiN(111)", "coincidence interface of Al3Sc(111) with N-terminated WC-type TaN(0001)", "coincidence interface of Al3Sc(111) with N-terminated wurtzite AlN(000-1)", "coincidence interface of Al3Sc(111) with O-terminated α-quartz SiO2(0001)", "coincidence interface of Al3Sc(111) with Ru(0001)", "coincidence interface of Al3Sc(111) with Si-terminated 3C-SiC(111)", "coincidence interface of Al3Sc(111) with Ta-terminated WC-type TaN(0001)", "coincidence interface of Al3Sc(111) with Ti(0001)", "coincidence interface of Al3Sc(111) with Ti-terminated TiN(111)"], "about": "r²SCAN forms and saddles in the DFT code, from a learned potential's search, with the other methods as single points on those structures, scaled to their own lattices. They're at 0 K, with one defect in a small periodic cell. Each migration barrier counts from the lowest state in its own cell, so an interface that binds the mover can have a higher one than the crystal and still carry more. A migration barrier leaves out the cost of forming the defect. Antisites weren't sought beside a guest, while one of the host's own defects stands for any small group that was found with that atom less or more. Guests weren't tried inside the liner or cap. This sort missed its lab check, of activation energies along wires' interfaces. Differences between liners or caps were off by 0.39 eV, or 128% of their measured size. Real liners and caps are often amorphous, and ours are crystals."}, {"for": ["coincidence interface of Al3Sc(111) with hcp Co(0001)"], "about": "Each migration barrier counts from the lowest state in its own cell, so an interface that binds the mover can have a higher one than the crystal and still carry more. A migration barrier leaves out the cost of forming the defect. Antisites weren't sought beside a guest, while one of the host's own defects stands for any small group that was found with that atom less or more. Guests weren't tried inside the liner or cap. This sort missed its lab check, of activation energies along wires' interfaces. Differences between liners or caps were off by 0.39 eV, or 128% of their measured size. Real liners and caps are often amorphous, and ours are crystals."}, {"for": ["coincidence interface of Al3Sc(111) with two sheets of graphene"], "about": "r²SCAN+rVV10 forms and saddles in the DFT code, from a learned potential's search, with the other methods as single points on those structures, scaled to their own lattices. They're at 0 K, with one defect in a small periodic cell. Each migration barrier counts from the lowest state in its own cell, so an interface that binds the mover can have a higher one than the crystal and still carry more. A migration barrier leaves out the cost of forming the defect. Antisites weren't sought beside a guest, while one of the host's own defects stands for any small group that was found with that atom less or more. Guests weren't tried inside the liner or cap. This sort missed its lab check, of activation energies along wires' interfaces. Differences between liners or caps were off by 0.39 eV, or 128% of their measured size. Real liners and caps are often amorphous, and ours are crystals."}], "members": [{"member": "coincidence interface of Al3Sc(111) with N-terminated TiN(111)", "r²SCAN": 2.76, "PBEsol": 2.64, "RPBE": 2.41}, {"member": "coincidence interface of Al3Sc(111) with N-terminated WC-type TaN(0001)", "r²SCAN": 2.7, "PBEsol": 2.52, "RPBE": 2.29}, {"member": "coincidence interface of Al3Sc(111) with N-terminated wurtzite AlN(000-1)", "note": "Unlike atoms of the wire have changed places beside the clean interface, so some may lie on the other element's sites. Sites here are named by their atoms in the clean cell. So a guest or vacancy in such an atom's place is really on the other sublattice, and its binding includes that antisite's removal, while the other element in its place restores the crystal's order.", "r²SCAN": 2.75, "PBEsol": 2.67, "RPBE": 2.42}, {"member": "coincidence interface of Al3Sc(111) with O-terminated α-quartz SiO2(0001)", "r²SCAN": 2.62, "PBEsol": 2.42, "RPBE": 2.34}, {"member": "coincidence interface of Al3Sc(111) with Ru(0001)", "r²SCAN": 2.06, "PBEsol": 1.89, "RPBE": 1.89}, {"member": "coincidence interface of Al3Sc(111) with Si-terminated 3C-SiC(111)", "note": "At the interface its lowest form is Al on Sc, Sc on Al and an empty site of Sc, which in r²SCAN is 0.14 eV under the lowest listed one with no antisite.", "r²SCAN": 2.46, "PBEsol": 2.2, "RPBE": 2.16}, {"member": "coincidence interface of Al3Sc(111) with Ta-terminated WC-type TaN(0001)", "r²SCAN": 3.38, "PBEsol": 3.21, "RPBE": 3.03}, {"member": "coincidence interface of Al3Sc(111) with Ti(0001)", "r²SCAN": 2.35, "PBEsol": 2.21, "RPBE": 2.08}, {"member": "coincidence interface of Al3Sc(111) with Ti-terminated TiN(111)", "r²SCAN": 2.44, "PBEsol": 2.24, "RPBE": 2.11}, {"member": "coincidence interface of Al3Sc(111) with hcp Co(0001)"}, {"member": "coincidence interface of Al3Sc(111) with two sheets of graphene", "note": "For the Sc vacancy, at the interface: in RPBE+D4, the point that the search took for its top along [10-1] lies under its lowest form or another point of that route, so no barrier is given, nor any value that this route might decide.", "r²SCAN+rVV10": 1.67, "rev-vdW-DF2": 1.65}]}, {"quantity": "segregation energy of the lowest state, in eV (negative where it's bound)", "methods_and_checks": [{"for": ["coincidence interface of Al3Sc(111) with N-terminated TiN(111)", "coincidence interface of Al3Sc(111) with N-terminated WC-type TaN(0001)", "coincidence interface of Al3Sc(111) with N-terminated wurtzite AlN(000-1)", "coincidence interface of Al3Sc(111) with O-terminated α-quartz SiO2(0001)", "coincidence interface of Al3Sc(111) with Ru(0001)", "coincidence interface of Al3Sc(111) with Si-terminated 3C-SiC(111)", "coincidence interface of Al3Sc(111) with Ta-terminated WC-type TaN(0001)", "coincidence interface of Al3Sc(111) with Ti(0001)", "coincidence interface of Al3Sc(111) with Ti-terminated TiN(111)"], "about": "r²SCAN forms and saddles in the DFT code, from a learned potential's search, with the other methods as single points on those structures, scaled to their own lattices. They're at 0 K, with one defect in a small periodic cell. Each migration barrier counts from the lowest state in its own cell, so an interface that binds the mover can have a higher one than the crystal and still carry more. A migration barrier leaves out the cost of forming the defect. Antisites weren't sought beside a guest, while one of the host's own defects stands for any small group that was found with that atom less or more. Guests weren't tried inside the liner or cap. This sort missed its lab check, of activation energies along wires' interfaces. Differences between liners or caps were off by 0.39 eV, or 128% of their measured size. Real liners and caps are often amorphous, and ours are crystals. "}, {"for": ["coincidence interface of Al3Sc(111) with hcp Co(0001)"], "about": "Each migration barrier counts from the lowest state in its own cell, so an interface that binds the mover can have a higher one than the crystal and still carry more. A migration barrier leaves out the cost of forming the defect. Antisites weren't sought beside a guest, while one of the host's own defects stands for any small group that was found with that atom less or more. Guests weren't tried inside the liner or cap. This sort missed its lab check, of activation energies along wires' interfaces. Differences between liners or caps were off by 0.39 eV, or 128% of their measured size. Real liners and caps are often amorphous, and ours are crystals. "}, {"for": ["coincidence interface of Al3Sc(111) with two sheets of graphene"], "about": "r²SCAN+rVV10 forms and saddles in the DFT code, from a learned potential's search, with the other methods as single points on those structures, scaled to their own lattices. They're at 0 K, with one defect in a small periodic cell. Each migration barrier counts from the lowest state in its own cell, so an interface that binds the mover can have a higher one than the crystal and still carry more. A migration barrier leaves out the cost of forming the defect. Antisites weren't sought beside a guest, while one of the host's own defects stands for any small group that was found with that atom less or more. Guests weren't tried inside the liner or cap. This sort missed its lab check, of activation energies along wires' interfaces. Differences between liners or caps were off by 0.39 eV, or 128% of their measured size. Real liners and caps are often amorphous, and ours are crystals. "}], "members": [{"member": "coincidence interface of Al3Sc(111) with N-terminated TiN(111)", "r²SCAN": -0.48, "PBEsol": -0.26, "RPBE": -0.44}, {"member": "coincidence interface of Al3Sc(111) with N-terminated WC-type TaN(0001)", "r²SCAN": -0.67, "PBEsol": -0.5, "RPBE": -0.64}, {"member": "coincidence interface of Al3Sc(111) with N-terminated wurtzite AlN(000-1)", "note": "Unlike atoms of the wire have changed places beside the clean interface, so some may lie on the other element's sites. Sites here are named by their atoms in the clean cell. So a guest or vacancy in such an atom's place is really on the other sublattice, and its binding includes that antisite's removal, while the other element in its place restores the crystal's order.", "r²SCAN": -0.82, "PBEsol": -0.87, "RPBE": -0.69}, {"member": "coincidence interface of Al3Sc(111) with O-terminated α-quartz SiO2(0001)", "r²SCAN": -1.27, "PBEsol": -1.17, "RPBE": -1.26}, {"member": "coincidence interface of Al3Sc(111) with Ru(0001)", "r²SCAN": -0.8, "PBEsol": -0.67, "RPBE": -0.74}, {"member": "coincidence interface of Al3Sc(111) with Si-terminated 3C-SiC(111)", "note": "At the interface its lowest form is Al on Sc, Sc on Al and an empty site of Sc, which in r²SCAN is 0.14 eV under the lowest listed one with no antisite.", "r²SCAN": -0.58, "PBEsol": -0.41, "RPBE": -0.39}, {"member": "coincidence interface of Al3Sc(111) with Ta-terminated WC-type TaN(0001)", "r²SCAN": 0.24, "PBEsol": 0.2, "RPBE": 0.25}, {"member": "coincidence interface of Al3Sc(111) with Ti(0001)", "r²SCAN": -0.04, "PBEsol": -0.03, "RPBE": 0.02}, {"member": "coincidence interface of Al3Sc(111) with Ti-terminated TiN(111)", "r²SCAN": 0.11, "PBEsol": 0.07, "RPBE": 0.14}, {"member": "coincidence interface of Al3Sc(111) with hcp Co(0001)"}, {"member": "coincidence interface of Al3Sc(111) with two sheets of graphene", "note": "For the Sc vacancy, at the interface: in RPBE+D4, the point that the search took for its top along [10-1] lies under its lowest form or another point of that route, so no barrier is given, nor any value that this route might decide.", "r²SCAN+rVV10": 0.0, "rev-vdW-DF2": 0.02, "RPBE+D4": 0.0}]}, {"quantity": "migration barrier in the easiest direction less the perfect crystal's, in eV", "methods_and_checks": [{"for": ["coincidence interface of Al3Sc(111) with N-terminated TiN(111)", "coincidence interface of Al3Sc(111) with N-terminated WC-type TaN(0001)", "coincidence interface of Al3Sc(111) with N-terminated wurtzite AlN(000-1)", "coincidence interface of Al3Sc(111) with O-terminated α-quartz SiO2(0001)", "coincidence interface of Al3Sc(111) with Ru(0001)", "coincidence interface of Al3Sc(111) with Si-terminated 3C-SiC(111)", "coincidence interface of Al3Sc(111) with Ta-terminated WC-type TaN(0001)", "coincidence interface of Al3Sc(111) with Ti(0001)", "coincidence interface of Al3Sc(111) with Ti-terminated TiN(111)"], "about": "r²SCAN forms and saddles in the DFT code, from a learned potential's search, with the other methods as single points on those structures, scaled to their own lattices. They're at 0 K, with one defect in a small periodic cell. Each migration barrier counts from the lowest state in its own cell, so an interface that binds the mover can have a higher one than the crystal and still carry more. A migration barrier leaves out the cost of forming the defect. Antisites weren't sought beside a guest, while one of the host's own defects stands for any small group that was found with that atom less or more. Guests weren't tried inside the liner or cap. This sort missed its lab check, of activation energies along wires' interfaces. Differences between liners or caps were off by 0.39 eV, or 128% of their measured size. Real liners and caps are often amorphous, and ours are crystals."}, {"for": ["coincidence interface of Al3Sc(111) with hcp Co(0001)"], "about": "Each migration barrier counts from the lowest state in its own cell, so an interface that binds the mover can have a higher one than the crystal and still carry more. A migration barrier leaves out the cost of forming the defect. Antisites weren't sought beside a guest, while one of the host's own defects stands for any small group that was found with that atom less or more. Guests weren't tried inside the liner or cap. This sort missed its lab check, of activation energies along wires' interfaces. Differences between liners or caps were off by 0.39 eV, or 128% of their measured size. Real liners and caps are often amorphous, and ours are crystals."}, {"for": ["coincidence interface of Al3Sc(111) with two sheets of graphene"], "about": "r²SCAN+rVV10 forms and saddles in the DFT code, from a learned potential's search, with the other methods as single points on those structures, scaled to their own lattices. They're at 0 K, with one defect in a small periodic cell. Each migration barrier counts from the lowest state in its own cell, so an interface that binds the mover can have a higher one than the crystal and still carry more. A migration barrier leaves out the cost of forming the defect. Antisites weren't sought beside a guest, while one of the host's own defects stands for any small group that was found with that atom less or more. Guests weren't tried inside the liner or cap. This sort missed its lab check, of activation energies along wires' interfaces. Differences between liners or caps were off by 0.39 eV, or 128% of their measured size. Real liners and caps are often amorphous, and ours are crystals."}], "members": [{"member": "coincidence interface of Al3Sc(111) with N-terminated TiN(111)", "r²SCAN": -1.12, "PBEsol": -0.88, "RPBE": -0.82}, {"member": "coincidence interface of Al3Sc(111) with N-terminated WC-type TaN(0001)", "r²SCAN": -1.18, "PBEsol": -1.0, "RPBE": -0.94}, {"member": "coincidence interface of Al3Sc(111) with N-terminated wurtzite AlN(000-1)", "note": "Unlike atoms of the wire have changed places beside the clean interface, so some may lie on the other element's sites. Sites here are named by their atoms in the clean cell. So a guest or vacancy in such an atom's place is really on the other sublattice, and its binding includes that antisite's removal, while the other element in its place restores the crystal's order.", "r²SCAN": -1.12, "PBEsol": -0.85, "RPBE": -0.81}, {"member": "coincidence interface of Al3Sc(111) with O-terminated α-quartz SiO2(0001)", "r²SCAN": -1.26, "PBEsol": -1.1, "RPBE": -0.89}, {"member": "coincidence interface of Al3Sc(111) with Ru(0001)", "r²SCAN": -1.82, "PBEsol": -1.64, "RPBE": -1.34}, {"member": "coincidence interface of Al3Sc(111) with Si-terminated 3C-SiC(111)", "note": "At the interface its lowest form is Al on Sc, Sc on Al and an empty site of Sc, which in r²SCAN is 0.14 eV under the lowest listed one with no antisite.", "r²SCAN": -1.42, "PBEsol": -1.32, "RPBE": -1.07}, {"member": "coincidence interface of Al3Sc(111) with Ta-terminated WC-type TaN(0001)", "r²SCAN": -0.49, "PBEsol": -0.31, "RPBE": -0.2}, {"member": "coincidence interface of Al3Sc(111) with Ti(0001)", "r²SCAN": -1.53, "PBEsol": -1.31, "RPBE": -1.16}, {"member": "coincidence interface of Al3Sc(111) with Ti-terminated TiN(111)", "r²SCAN": -1.44, "PBEsol": -1.28, "RPBE": -1.12}, {"member": "coincidence interface of Al3Sc(111) with hcp Co(0001)"}, {"member": "coincidence interface of Al3Sc(111) with two sheets of graphene", "note": "For the Sc vacancy, at the interface: in RPBE+D4, the point that the search took for its top along [10-1] lies under its lowest form or another point of that route, so no barrier is given, nor any value that this route might decide.", "r²SCAN+rVV10": -2.22, "rev-vdW-DF2": -1.74}]}, {"quantity": "activation energy of that mover's dilute flux in the easiest direction less the perfect crystal's, in eV (with the segregation energy counted)", "methods_and_checks": [{"for": ["coincidence interface of Al3Sc(111) with N-terminated TiN(111)", "coincidence interface of Al3Sc(111) with N-terminated WC-type TaN(0001)", "coincidence interface of Al3Sc(111) with N-terminated wurtzite AlN(000-1)", "coincidence interface of Al3Sc(111) with O-terminated α-quartz SiO2(0001)", "coincidence interface of Al3Sc(111) with Ru(0001)", "coincidence interface of Al3Sc(111) with Si-terminated 3C-SiC(111)", "coincidence interface of Al3Sc(111) with Ta-terminated WC-type TaN(0001)", "coincidence interface of Al3Sc(111) with Ti(0001)", "coincidence interface of Al3Sc(111) with Ti-terminated TiN(111)"], "about": "r²SCAN forms and saddles in the DFT code, from a learned potential's search, with the other methods as single points on those structures, scaled to their own lattices. They're at 0 K, with one defect in a small periodic cell. Each migration barrier counts from the lowest state in its own cell, so an interface that binds the mover can have a higher one than the crystal and still carry more. A migration barrier leaves out the cost of forming the defect. Antisites weren't sought beside a guest, while one of the host's own defects stands for any small group that was found with that atom less or more. Guests weren't tried inside the liner or cap. This sort missed its lab check, of activation energies along wires' interfaces. Differences between liners or caps were off by 0.39 eV, or 128% of their measured size. Real liners and caps are often amorphous, and ours are crystals. "}, {"for": ["coincidence interface of Al3Sc(111) with hcp Co(0001)"], "about": "Each migration barrier counts from the lowest state in its own cell, so an interface that binds the mover can have a higher one than the crystal and still carry more. A migration barrier leaves out the cost of forming the defect. Antisites weren't sought beside a guest, while one of the host's own defects stands for any small group that was found with that atom less or more. Guests weren't tried inside the liner or cap. This sort missed its lab check, of activation energies along wires' interfaces. Differences between liners or caps were off by 0.39 eV, or 128% of their measured size. Real liners and caps are often amorphous, and ours are crystals. "}, {"for": ["coincidence interface of Al3Sc(111) with two sheets of graphene"], "about": "r²SCAN+rVV10 forms and saddles in the DFT code, from a learned potential's search, with the other methods as single points on those structures, scaled to their own lattices. They're at 0 K, with one defect in a small periodic cell. Each migration barrier counts from the lowest state in its own cell, so an interface that binds the mover can have a higher one than the crystal and still carry more. A migration barrier leaves out the cost of forming the defect. Antisites weren't sought beside a guest, while one of the host's own defects stands for any small group that was found with that atom less or more. Guests weren't tried inside the liner or cap. This sort missed its lab check, of activation energies along wires' interfaces. Differences between liners or caps were off by 0.39 eV, or 128% of their measured size. Real liners and caps are often amorphous, and ours are crystals. "}], "members": [{"member": "coincidence interface of Al3Sc(111) with N-terminated TiN(111)", "r²SCAN": -1.6, "PBEsol": -1.14, "RPBE": -1.26}, {"member": "coincidence interface of Al3Sc(111) with N-terminated WC-type TaN(0001)", "r²SCAN": -1.85, "PBEsol": -1.5, "RPBE": -1.58}, {"member": "coincidence interface of Al3Sc(111) with N-terminated wurtzite AlN(000-1)", "note": "Unlike atoms of the wire have changed places beside the clean interface, so some may lie on the other element's sites. Sites here are named by their atoms in the clean cell. So a guest or vacancy in such an atom's place is really on the other sublattice, and its binding includes that antisite's removal, while the other element in its place restores the crystal's order.", "r²SCAN": -1.94, "PBEsol": -1.72, "RPBE": -1.5}, {"member": "coincidence interface of Al3Sc(111) with O-terminated α-quartz SiO2(0001)", "r²SCAN": -2.53, "PBEsol": -2.27, "RPBE": -2.15}, {"member": "coincidence interface of Al3Sc(111) with Ru(0001)", "r²SCAN": -2.62, "PBEsol": -2.3, "RPBE": -2.08}, {"member": "coincidence interface of Al3Sc(111) with Si-terminated 3C-SiC(111)", "note": "At the interface its lowest form is Al on Sc, Sc on Al and an empty site of Sc, which in r²SCAN is 0.14 eV under the lowest listed one with no antisite.", "r²SCAN": -2.0, "PBEsol": -1.73, "RPBE": -1.46}, {"member": "coincidence interface of Al3Sc(111) with Ta-terminated WC-type TaN(0001)", "r²SCAN": -0.25, "PBEsol": -0.11, "RPBE": 0.05}, {"member": "coincidence interface of Al3Sc(111) with Ti(0001)", "r²SCAN": -1.56, "PBEsol": -1.34, "RPBE": -1.14}, {"member": "coincidence interface of Al3Sc(111) with Ti-terminated TiN(111)", "r²SCAN": -1.32, "PBEsol": -1.2, "RPBE": -0.98}, {"member": "coincidence interface of Al3Sc(111) with hcp Co(0001)"}, {"member": "coincidence interface of Al3Sc(111) with two sheets of graphene", "note": "For the Sc vacancy, at the interface: in RPBE+D4, the point that the search took for its top along [10-1] lies under its lowest form or another point of that route, so no barrier is given, nor any value that this route might decide.", "r²SCAN+rVV10": -2.22, "rev-vdW-DF2": -1.72}]}]}